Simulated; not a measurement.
{"material": "Pd2In3", "structure_type": "space group P-3m1", "space_group": "P-3m1 (164)", "method": "Plane-wave PAW DFT, on a perfect, fully ordered crystal. r²SCAN, PBEsol and RPBE each relaxed it at 0 K within its space group, and searched its primitive cell for a lower electronic or magnetic state. Each keeps its own lattice. The main method is r²SCAN, whose lattice and moments any further method takes, with no such search. Spin–orbit coupling is left out unless it's named. The values are thermal means at 295 K over the interpolated bands' Fermi surface, of both spins. ρλ is the resistivity times the mean free path if every state has the same path, and at equal specularity and reflection a lower one usually means that walls and grain boundaries cost less. Its mean is that of the mean conductivity. The ballistic conductance is per area of the named plane. Sheets are counted in the double-zone scheme where the space group sticks bands together. These values have no lab check of their own.", "conventional_cell_by_method": {"r²SCAN": {"a_A": 4.5623, "c_A": 5.5406}, "PBEsol": {"a_A": 4.5353, "c_A": 5.5045}, "RPBE": {"a_A": 4.6746, "c_A": 5.6483}}, "primitive_cell_in_r²SCAN": {"vectors_A": [[4.5623, 0.0, 0.0], [-2.2812, 3.9511, 0.0], [0.0, 0.0, 5.5406]], "fractional_sites": [["Pd", 0.3333, 0.6667, 0.1497], ["Pd", 0.6667, 0.3333, 0.8503], ["In", 0.0, 0.0, 0.0], ["In", 0.3333, 0.6667, 0.6451], ["In", 0.6667, 0.3333, 0.3549]]}, "by_method": {"r²SCAN": {"rho_lambda_1e-16_ohm_m2": {"along a": 13.2, "along c": 19.5, "mean": 14.8}, "ballistic_conductance_1e15_S_m2": {"(0001)": 0.421, "(10-10)": 0.539, "(11-20)": 0.524, "(10-11)": 0.516, "mean over all planes": 0.506}, "area_of_both_spins_per_A2": 20.6, "mean_speed_1e5_m_s": 10.2, "states_per_eV_and_atom": 0.267}, "PBEsol": {"rho_lambda_1e-16_ohm_m2": {"along a": 13.0, "along c": 19.2, "mean": 14.6}, "ballistic_conductance_1e15_S_m2": {"(0001)": 0.425, "(10-10)": 0.547, "(11-20)": 0.533, "(10-11)": 0.525, "mean over all planes": 0.514}, "area_of_both_spins_per_A2": 21.0, "mean_speed_1e5_m_s": 9.59, "states_per_eV_and_atom": 0.283}, "RPBE": {"rho_lambda_1e-16_ohm_m2": {"along a": 13.8, "along c": 20.2, "mean": 15.5}, "ballistic_conductance_1e15_S_m2": {"(0001)": 0.393, "(10-10)": 0.515, "(11-20)": 0.503, "(10-11)": 0.494, "mean over all planes": 0.485}, "area_of_both_spins_per_A2": 19.8, "mean_speed_1e5_m_s": 8.88, "states_per_eV_and_atom": 0.316}, "r²SCAN with spin–orbit coupling": {"rho_lambda_1e-16_ohm_m2": {"along a": 13.3, "along c": 19.6, "mean": 14.9}, "ballistic_conductance_1e15_S_m2": {"(0001)": 0.418, "(10-10)": 0.538, "(11-20)": 0.524, "(10-11)": 0.515, "mean over all planes": 0.505}, "area_of_both_spins_per_A2": 20.6, "mean_speed_1e5_m_s": 10.1, "states_per_eV_and_atom": 0.268}, "LAK": {"rho_lambda_1e-16_ohm_m2": {"along a": 13.4, "along c": 19.8, "mean": 15.0}, "ballistic_conductance_1e15_S_m2": {"(0001)": 0.418, "(10-10)": 0.533, "(11-20)": 0.518, "(10-11)": 0.509, "mean over all planes": 0.499}, "area_of_both_spins_per_A2": 20.4, "mean_speed_1e5_m_s": 10.5, "states_per_eV_and_atom": 0.256}, "TASK": {"rho_lambda_1e-16_ohm_m2": {"along a": 13.3, "along c": 19.4, "mean": 14.8}, "ballistic_conductance_1e15_S_m2": {"(0001)": 0.421, "(10-10)": 0.538, "(11-20)": 0.523, "(10-11)": 0.516, "mean over all planes": 0.505}, "area_of_both_spins_per_A2": 20.6, "mean_speed_1e5_m_s": 11.0, "states_per_eV_and_atom": 0.248}, "HSE06": {"rho_lambda_1e-16_ohm_m2": {"along a": 13.0, "along c": 19.0, "mean": 14.5}, "ballistic_conductance_1e15_S_m2": {"(0001)": 0.431, "(10-10)": 0.549, "(11-20)": 0.534, "(10-11)": 0.526, "mean over all planes": 0.516}, "area_of_both_spins_per_A2": 21.0, "mean_speed_1e5_m_s": 11.6, "states_per_eV_and_atom": 0.238}}, "mean_rho_lambda": {"range_across_methods_as_percent_of_their_mean": 6.2, "over_copper's_in_the_same_functional": {"r²SCAN": 2.25, "PBEsol": 2.24, "RPBE": 2.23, "r²SCAN with spin–orbit coupling": 2.26, "LAK": 2.28, "TASK": 2.26, "HSE06": 2.21}}, "sheets_in_r²SCAN_at_0_K_with_at_least_1_percent_of_the_area": [{"copies": 1, "form": "open", "percent_of_the_area": 44.0, "mean_speed_1e5_m_s": 9.98}, {"copies": 1, "form": "open", "percent_of_the_area": 28.0, "mean_speed_1e5_m_s": 11.7}, {"copies": 1, "form": "closed, around holes", "percent_of_the_area": 15.0, "mean_speed_1e5_m_s": 11.5}, {"copies": 2, "form": "closed, around electrons", "percent_of_the_area": 13.0, "mean_speed_1e5_m_s": 5.83}], "percent_of_the_projected_states_within_0.1_eV_of_the_Fermi_level_in_r²SCAN": {"Pd s": 2, "Pd p": 3, "Pd d": 29, "In s": 12, "In p": 54, "In d": 1}, "run_times": ["r²SCAN relaxation of the crystal, with a search for lower electronic states, in the DFT code (5 atoms): 71 s on 32 vCPUs (AMD EPYC 9755).", "PBEsol relaxation of the crystal, with a search for lower electronic states, in the DFT code (5 atoms): 94 s on 32 vCPUs (Intel Xeon).", "RPBE relaxation of the crystal, with a search for lower electronic states, in the DFT code (5 atoms): 63 s on 32 vCPUs (AMD EPYC 9755).", "r²SCAN Fermi surface, in the DFT code (5 atoms): 20 s on 16 vCPUs (Intel Xeon 6975P-C).", "PBEsol Fermi surface, in the DFT code (5 atoms): 20 s on 16 vCPUs (Intel Xeon).", "RPBE Fermi surface, in the DFT code (5 atoms): 13 s on 16 vCPUs (AMD EPYC).", "r²SCAN with spin–orbit coupling Fermi surface, in the DFT code (5 atoms): 54 s on 16 vCPUs (Intel Xeon 6975P-C).", "LAK Fermi surface, in the DFT code (5 atoms): 23 s on 16 vCPUs (AMD EPYC 9755).", "TASK Fermi surface, in the DFT code (5 atoms): 16 s on 16 vCPUs (Intel Xeon 6975P-C).", "HSE06 Fermi surface, in the DFT code (5 atoms): 40 s on 16 vCPUs (Intel Xeon)."]}